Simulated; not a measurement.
{"formula": "Zr2W3Si4", "space_group": "Pnma", "property": "plasma frequency and Fermi velocity", "method": {"name": "r²SCAN", "program": "The DFT code and BoltzTraP2 26.3.1", "known_error": "In our tests on 28 metals, its plasma frequencies missed the measured ones by 13% in the median and were mostly too high, most of all in the magnets Fe and FeSn, at 1.7 and 2.6 times the measured."}, "notes": ["BoltzTraP2 interpolated the bands from 1226 irreducible k-points. The sums over the Fermi surface are at 300 K, without spin–orbit coupling. The plasma frequency is Drude's, unscreened. All electrons are taken to have one mean free path λ, which isn't calculated. Correlations that make electrons heavier are left out."], "caution": "The crystal's structure or ground state is in some doubt; see the notes after the results.", "structure": {"cell": {"a": 6.596, "b": 12.582, "c": 6.755}, "sites": [["Zr", "8d", 0.0058, 0.093, 0.1697], ["W", "4c", 0.1657, 0.25, 0.4914], ["W", "8d", 0.1686, 0.6241, 0.3357], ["Si", "4c", 0.034, 0.25, 0.8791], ["Si", "4c", 0.2988, 0.25, 0.1386], ["Si", "8d", 0.1656, 0.043, 0.5416]], "relaxed_in": "r²SCAN", "starting_structure": "a guess, made by putting other elements into another crystal's structure, and relaxing or resizing it with learned potentials"}, "values": {"plasma_frequency_eV": 2.64, "rms_fermi_velocity_1e5_m_per_s": 2.99, "resistivity_times_mean_free_path_1e-16_ohm_m2": 22.8, "lowest_plasma_frequency_eV": 1.91, "highest_plasma_frequency_eV": 3.24, "resistivity_times_mean_free_path_along_best_axis_1e-16_ohm_m2": 14.9, "resistivity_times_mean_free_path_along_worst_axis_1e-16_ohm_m2": 40.2}, "ground_state": {"method": "r²SCAN", "program": "dft", "energy_above_hull_meV_per_atom": 0, "magnetic_order": "none"}, "notes_on_the_results": {"notes": ["The plasma frequency is 3.24 eV along a, 2.60 along c and 1.91 along b, with a root mean square of 2.64. On their own k-mesh, these sums have 0.47 states per eV and atom at the Fermi level.", "The resistivity times λ is 14.9 × 10⁻¹⁶ Ω m² along a, 25.5 along c and 40.2 along b, with a harmonic mean of 22.8.", "The remaining notes are on the crystal's structure and ground state.", "Learned potentials relaxed some other structures of this formula and put them higher, and DFT didn't calculate them, so one may still be lower."]}, "run_times": {"this_property": ["r²SCAN single point with band energies, 10 runs (36 atoms, 90 k-points): from 34 s (bands at 36 k-points) to 3.7 min (bands at 320 k-points) on 16 vCPUs (Intel Xeon), summing to 21 min.", "BoltzTraP2, band interpolation and Boltzmann transport, 5 runs (36 atoms): from 3 s (15 bands, 36 irreducible k-points) to 11 s (16 bands, 1,226 irreducible k-points) on 4 vCPUs (Intel Xeon), summing to 25 s.", "Together these used 5.6 vCPU-hours."]}}